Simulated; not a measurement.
{"formula": "Y2AgO4", "space_group": "I4/mmm", "property": "lattice thermal conductivity", "of": {"temperature_K": 300}, "method": {"name": "harmonic phonons by finite displacements in r²SCAN", "program": "Our DFT code for the forces and phonopy 4.13 for the interpolation, with our own scripts for the force constants and sums", "known_error": "In our tests of r²SCAN, 11 of 136 crystals with a measured structure had an imaginary mode, and in 7 crystals whose lowest mode was at 20i to 73i cm⁻¹, VASP's lay within 9 cm⁻¹ of it."}, "notes": ["The electrons are smeared by 0.15 eV, which weakens any anomaly that comes from the Fermi surface.", "In a metal an imaginary mode can depend on the functional: in our test on a compound without moments, one of about 70i cm⁻¹ in r²SCAN was a real 75 in PBEsol.", "The k-points can move a metal's low modes far: in our tests a denser mesh raised one by half in one metal, and made a large imaginary one real in another.", "Wavevectors q are in the reciprocal axes of the conventional cell."], "caution": "Some of these results are doubtful; see the notes after them.", "values": {"conductivity_W_per_m_K": null}, "structure": {"cell": {"a": 4.021, "c": 11.5}, "sites": [["Y", "4e", 0, 0, 0.345], ["Ag", "2a", 0, 0, 0], ["O", "4c", 0, 0.5, 0], ["O", "4d", 0, 0.5, 0.25]], "relaxed_in": "r²SCAN", "starting_structure": "a guess, made by putting other elements into a known structure and scaling its cell"}, "ground_state": {"method": "r²SCAN", "program": "our DFT code", "energy_above_hull_meV_per_atom": 121, "magnetic_order": "none"}, "notes_on_the_results": {"notes": ["No conductivity was calculated, since the Boltzmann equation needs every phonon to be real.", "The imaginary modes weren't calculated again with more k-points, although too few can make one where the bands are steep.", "There are imaginary modes at 4 of the 4 wavevectors that were calculated. The lowest calculated mode is 267i cm⁻¹ at q = (1/2, 1/2, 0). It has 100% of its kinetic energy on O, and moves the atoms mostly perpendicular to c. O moves furthest. So the crystal, as calculated, would distort at 0 K.", "The remaining notes are on the crystal's structure and ground state.", "By the formula's charges, there are holes on its Ag or its anions, which r²SCAN may spread too far. So the real crystal may have moments or a gap, as most other salts with such holes do in our calculations."]}, "run_times": {"this_property": ["Our DFT code, r²SCAN single point (7 atoms, 1,152 k-points): 14 s on 4 vCPUs (AMD EPYC).", "Our DFT code, r²SCAN single point, 23 runs: from 16 s (7 atoms, 1,152 k-points) to 43 s (14 atoms, 576 k-points) on 16 vCPUs (AMD EPYC), summing to 11 min.", "phonopy, phonon spectrum and thermal properties from given force constants (7 atoms): 1 s on 4 vCPUs (AMD EPYC).", "phonopy, phonon density of states from given force constants (7 atoms): 1 s on 4 vCPUs (AMD EPYC).", "Together these used 3.0 vCPU-hours."]}}